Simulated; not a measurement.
{"series": "Ordered monolayers: R = 11-aminoundecyl; bare Cu(100); 3.94 molecules per nm²", "what_changes": "the head", "about": "These values are gathered from the members' own records, and the series may have further members that aren't given here. A pair of members is compared in the methods that have both. The methods disagree on it if two put it in opposite orders, each by more than any stated margin, and it's otherwise too close to tell if one is within that margin. Signs are counted likewise. A percentage is null where the mean size is within the margin. Agreement between methods doesn't show that they're right.", "quantities": [{"quantity": "the energy of the equation, per molecule, in eV", "methods_and_checks": ["Plane-wave PAW DFT in VASP 6.6.1, at 0 K with no vibrations. rev-vdW-DF2 relaxed the structures, and r²SCAN+rVV10, optB88-vdW and BEEF-vdW are single points on those. These calculations missed our marks against measured monolayers, as their changes of work function are off by 69 to 87%, mostly too negative, and their energies are unchecked. A second, harder search of 55 random layers found a packing over 0.1 eV lower for 3 of them, by up to 0.3 eV (16%). It moved their changes of work function, which depend strongly on the packing, by about 0.14 eV (12%) on average, and by up to 1.6 eV."], "members": [{"member": "R–COOH → RCOO* + ½ H₂", "rev-vdW-DF2": -1.88, "r²SCAN+rVV10": -2.21, "optB88-vdW": -2.39, "BEEF-vdW": -1.33}, {"member": "R–PO(OH)₂ → RPO₃H* + ½ H₂", "rev-vdW-DF2": -2.55, "r²SCAN+rVV10": -2.88, "optB88-vdW": -3.09, "BEEF-vdW": -1.93}, {"member": "R–SH → RS* + ½ H₂", "rev-vdW-DF2": -2.4, "r²SCAN+rVV10": -2.72, "optB88-vdW": -2.75, "BEEF-vdW": -1.75}], "agreement": {"margin": 0.1, "all methods": {"on_each_member's_sign": {"agree": 3, "disagree": 0}, "on_each_pair's_order": {"agree": 3, "disagree": 0}}, "r²SCAN+rVV10 against rev-vdW-DF2": {"on_each_member's_sign": {"agree": 3, "disagree": 0}, "on_each_pair's_order": {"agree": 3, "disagree": 0}, "mean_difference": -0.327, "mean_absolute_difference_as_percent_of_the_mean_size": 14.3, "mean_absolute_difference_in_changes_between_members_as_percent_of_their_mean_size": 1.5}, "optB88-vdW against rev-vdW-DF2": {"on_each_member's_sign": {"agree": 3, "disagree": 0}, "on_each_pair's_order": {"agree": 3, "disagree": 0}, "mean_difference": -0.467, "mean_absolute_difference_as_percent_of_the_mean_size": 20.5, "mean_absolute_difference_in_changes_between_members_as_percent_of_their_mean_size": 28.4}, "BEEF-vdW against rev-vdW-DF2": {"on_each_member's_sign": {"agree": 3, "disagree": 0}, "on_each_pair's_order": {"agree": 3, "disagree": 0}, "mean_difference": 0.607, "mean_absolute_difference_as_percent_of_the_mean_size": 26.6, "mean_absolute_difference_in_changes_between_members_as_percent_of_their_mean_size": 14.9}}}, {"quantity": "the change of work function, in eV", "methods_and_checks": ["Plane-wave PAW DFT in VASP 6.6.1, at 0 K with no vibrations. rev-vdW-DF2 relaxed the structures, and r²SCAN+rVV10, optB88-vdW and BEEF-vdW are single points on those. These calculations missed our marks against measured monolayers, as their changes of work function are off by 69 to 87%, mostly too negative, and their energies are unchecked. A second, harder search of 55 random layers found a packing over 0.1 eV lower for 3 of them, by up to 0.3 eV (16%). It moved their changes of work function, which depend strongly on the packing, by about 0.14 eV (12%) on average, and by up to 1.6 eV."], "members": [{"member": "R–COOH → RCOO* + ½ H₂", "rev-vdW-DF2": -0.55, "r²SCAN+rVV10": -0.6, "optB88-vdW": -0.52, "BEEF-vdW": -0.38}, {"member": "R–PO(OH)₂ → RPO₃H* + ½ H₂", "rev-vdW-DF2": -2.37, "r²SCAN+rVV10": -2.42, "optB88-vdW": -2.37, "BEEF-vdW": -2.17}, {"member": "R–SH → RS* + ½ H₂", "rev-vdW-DF2": -2.58, "r²SCAN+rVV10": -2.65, "optB88-vdW": -2.49, "BEEF-vdW": -2.41}], "agreement": {"margin": 0.3, "all methods": {"on_each_member's_sign": {"agree": 3, "disagree": 0}, "on_each_pair's_order": {"agree": 2, "disagree": 0, "too_close_to_tell": 1}}, "r²SCAN+rVV10 against rev-vdW-DF2": {"on_each_member's_sign": {"agree": 3, "disagree": 0}, "on_each_pair's_order": {"agree": 2, "disagree": 0, "too_close_to_tell": 1}, "mean_difference": -0.0567, "mean_absolute_difference_as_percent_of_the_mean_size": 3.1, "mean_absolute_difference_in_changes_between_members_as_percent_of_their_mean_size": 1.0}, "optB88-vdW against rev-vdW-DF2": {"on_each_member's_sign": {"agree": 3, "disagree": 0}, "on_each_pair's_order": {"agree": 2, "disagree": 0, "too_close_to_tell": 1}, "mean_difference": 0.04, "mean_absolute_difference_as_percent_of_the_mean_size": 2.2, "mean_absolute_difference_in_changes_between_members_as_percent_of_their_mean_size": 4.4}, "BEEF-vdW against rev-vdW-DF2": {"on_each_member's_sign": {"agree": 3, "disagree": 0}, "on_each_pair's_order": {"agree": 2, "disagree": 0, "too_close_to_tell": 1}, "mean_difference": 0.18, "mean_absolute_difference_as_percent_of_the_mean_size": 9.8, "mean_absolute_difference_in_changes_between_members_as_percent_of_their_mean_size": 1.5}}}]}